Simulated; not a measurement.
{"material": "Fm-3m SrS(100) on R3c Ag₃AsS₃(11-20)", "family": "junctions of semiconductors and insulators", "design": {"substrate": "Ag3AsS3", "film": "SrS", "fit": 1}, "method": "One abrupt interface between two stoichiometric slabs in vacuum, at 0 K, with the film strained to the substrate. Indices are on the axes of each space group's standard setting. Each crystal was relaxed beforehand in r²SCAN+rVV10 in VASP. The learned potential PET-MAD ranked its faces and endings, and with D3 chose the arrangement, and but for magnetic metals and some other magnets set the film's thinning and inner displacements and each slab's far face, which DFT holds as they are. r²SCAN+rVV10 in our DFT code (PAW, 480 eV, dipole correction) relaxed up to 6 Å on each side of the interface, and the same atoms of each slab alone, for up to three pairs of endings. The values are those of the pair with the highest work of separation less the cost of its two cuts, which is the potential's less what the bare slabs gain in DFT. Band edges are those of the unstrained bulk crystals in HSE06, plus any spin–orbit shift from r²SCAN in VASP, lined up by the atoms' potentials in each slab's middle, and followed to the interface along any field there.", "check_against_measurements": {"summary": "The valence offsets were compared with published measurements on 103 pairs, whatever face was measured, and the conduction offsets on 40, many of them derived from measured gaps. They were 0.91 and 0.93 eV off (root mean square). Half of the valence offsets were within 0.38 eV, but 19 missed by over 1 eV, and the worst by 3.9 eV. Sorted afterwards, those with a face that is said to be made neutral by a partly filled plane, or with a warning of a field, did no better than predicting no change, and those with a gap of over 6 eV were about 1.2 eV off. The work and the dipole are unchecked. About a fifth of the library was added after this comparison: most of its magnets, ordered alloys and semimetals, every crystal of over 24 atoms, and those with Pr, Nd or a noble gas.", "properties": {"valence offset": {"bar": "missed, with a mean error in a change of 0.92 eV, against a bar of 0.35 and 1.76 for predicting no change", "least_change_taken_as_resolved": "0.95 eV"}, "conduction offset": {"bar": "missed, with a mean error in a change of 0.70 eV, against a bar of 0.35 and 1.42 for predicting no change", "least_change_taken_as_resolved": "0.95 eV"}}}, "known_limit": "Our DFT code often warns that a k-mesh, which is shifted off Γ, lacks the crystal's symmetry. For 107 bulk crystals with that warning, the HSE06 gaps were within 0.1 eV of VASP's. Its effect on the slabs is untested.", "warnings": ["Nothing tests how far the two crystals would react in time, or whether this interface could be grown. Other faces, endings or oxygen contents can give very different values."], "caution": "Some of these results are doubtful; see the notes after them.", "substrate": {"formula": "Ag3AsS3", "space_group": "R3c", "lattice_lengths_A": [10.714, 10.714, 8.835], "face": "(11-20)", "cells_in_the_ending": 1, "outer_planes_before_relaxing": "Ag, AgS₂ at 0.7 Å, Ag at 1.4 Å, As₂S₂ at 2.5 Å", "on_the_relaxed_bare_face": "each element's outermost atom lies at a depth of 0.0 Å for S, 0.6 Å for Ag and 1.8 Å for As", "hse06_gap_eV": 1.78, "r2scan_rvv10_gap_without_spin_orbit_coupling_eV": 1.21, "spin_orbit_coupling_included": true, "bare_ionisation_energy_eV": 5.5, "bare_electron_affinity_eV": 3.73}, "film": {"formula": "SrS", "space_group": "Fm-3m", "lattice_lengths_A": [6.025, 6.025, 6.025], "face": "(100)", "cells_in_the_ending": 1, "outer_planes_before_relaxing": "SrS, SrS at 3.0 Å", "on_the_relaxed_bare_face": "each element's outermost atom lies at a depth of 0.0 Å for S and 0.0 Å for Sr", "note": "The lattice lengths are the unstrained crystal's, and the bare levels the strained film's.", "hse06_gap_eV": 3.42, "r2scan_rvv10_gap_without_spin_orbit_coupling_eV": 2.86, "spin_orbit_coupling_included": true, "bare_ionisation_energy_eV": 5.13, "bare_electron_affinity_eV": 1.72}, "fit": "6 cells of SrS(100) on 2 of Ag₃AsS₃(11-20), with [01-1] along [1-102], in 109.3 Å² and 212 atoms; the film is strained by +2.7% and −2.2% in the plane and +0.2% along its normal", "values": {"valence_offset_eV": -1.33, "conduction_offset_eV": 0.31, "work_of_separation_J_per_m2": 0.63, "shortest_distance_across_A": 2.35, "interface_dipole_eV": -1.7, "alignment": "straddling (type I), with the lower conduction edge in Ag₃AsS₃ and the higher valence edge in Ag₃AsS₃"}, "standard_errors": {}, "definitions": {"valence_offset_eV": "The film's valence edge less the substrate's.", "conduction_offset_eV": "The film's conduction edge less the substrate's.", "work_of_separation_J_per_m2": "The energy to part the interface into two relaxed slabs, with the film still strained.", "shortest_distance_across_A": "The shortest distance between an atom of the substrate and one of the film.", "interface_dipole_eV": "How far joining raises the film's levels against the substrate's, from where a common vacuum level puts them."}, "search": ["the learned potential PET-MAD, with D3's dispersion, relaxed 32 placings, and has a work of separation of 0.60 J/m² for this one", "Ag₃AsS₃ ends, before relaxing and in one cell of its face, in Ag, AgS₂ at 0.7 Å, Ag at 1.4 Å, As₂S₂ at 2.5 Å", "SrS ends, before relaxing and in one cell of its face, in SrS, SrS at 3.0 Å"], "other_endings": [], "bonding": "shortest distance across 2.35 Å (S–Ag, the film's atom first); contacts within 1.17 times their covalent radii and 0.7 Å of both atoms' shortest: S–Ag 3.7 per nm² at 2.35–2.56 Å, Sr–S 4.6 per nm² at 3.12–3.39 Å, Sr–Ag 0.9 per nm² at 3.82 Å", "structure": {"cell_A": [[-3.053, 7.977, 0.0], [-10.649, -7.977, 0.0], [0.0, 0.0, 57.6]], "symbols": "Ag Ag S S Ag S As As S Ag S S Ag Ag Ag Ag S S Ag S As As S Ag S S Ag Ag Ag Ag S S Ag S As As S Ag S S Ag Ag Ag Ag S S Ag S As As S Ag S S Ag Ag Ag Ag S S Ag S As As S Ag S S Ag Ag Ag Ag S S Ag S As As S Ag S S Ag Ag Ag Ag S S Ag S As As S Ag S S Ag Ag Ag Ag S S Ag S As As S Ag S S Ag Ag Ag Ag S S Ag S As As S Ag S S Ag Ag Ag Ag S S Ag S As As S Ag S S Ag Ag Sr S Sr S Sr S Sr S Sr S Sr S Sr S Sr S Sr S Sr S Sr S Sr S Sr S Sr S Sr S Sr S Sr S Sr S Sr S Sr S Sr S Sr S Sr S Sr S Sr S Sr S Sr S Sr S Sr S Sr S Sr S Sr S Sr S Sr S Sr S Sr S", "substrate_atoms": 140, "positions_from_the_learned_potential_A": [[-11.7, -5.18, 7.82], [-4.5, -2.43, 8.01], [-1.04, 0.23, 7.72], [-5.83, 4.06, 7.24], [-3.12, -0.14, 8.96], [-3.26, 2.91, 9.16], [-6.56, 0.8, 9.43], [-4.66, 4.74, 9.06], [-5.25, -1.05, 9.79], [-8.23, 3.8, 10.55], [-1.17, 0.38, 11.14], [-5.83, 4.21, 11.0], [-3.73, 1.81, 11.32], [-3.44, -1.59, 11.92], [-3.32, 6.38, 12.33], [-6.98, 1.6, 12.94], [-2.38, 4.24, 12.99], [-4.48, 0.35, 13.12], [-4.67, 3.76, 13.71], [-1.69, -0.98, 14.65], [-4.9, -3.1, 14.78], [-3.0, 0.89, 14.78], [-6.64, 3.01, 14.91], [-6.57, -0.22, 15.84], [-2.58, 4.34, 16.44], [-4.28, 0.26, 16.56], [-5.08, 5.59, 16.62], [-5.22, 2.39, 17.23], [-1.79, 2.39, 17.68], [-5.45, -2.39, 18.3], [-0.86, 0.26, 18.35], [-6.01, 4.34, 18.48], [-3.14, -0.22, 19.07], [-3.22, 3.01, 20.01], [-6.43, 0.89, 20.14], [-4.53, 4.87, 20.14], [-5.12, -0.98, 20.26], [-8.09, 3.76, 21.2], [-1.06, 0.35, 21.79], [-5.81, 4.24, 21.92], [-3.55, 1.6, 21.98], [-3.69, -1.59, 22.59], [-3.32, 6.38, 23.04], [-6.98, 1.6, 23.65], [-2.38, 4.24, 23.71], [-4.48, 0.35, 23.84], [-4.67, 3.76, 24.43], [-1.69, -0.98, 25.37], [-4.9, -3.1, 25.49], [-3.0, 0.89, 25.49], [-6.64, 3.01, 25.62], [-6.57, -0.22, 26.56], [-2.58, 4.34, 27.15], [-4.28, 0.26, 27.28], [-5.08, 5.59, 27.33], [-5.28, 2.36, 27.94], [-2.13, 2.37, 28.5], [-5.55, -2.26, 28.96], [-0.91, 0.28, 28.91], [-6.0, 4.32, 29.18], [-3.13, -0.36, 29.66], [-3.24, 3.01, 30.88], [-6.48, 0.72, 31.11], [-4.46, 4.94, 30.73], [-5.01, -1.04, 31.03], [-7.89, 3.88, 31.44], [-1.11, 0.64, 32.42], [-5.78, 4.57, 32.54], [-4.23, 2.2, 33.0], [-3.2, -0.76, 32.84], [-7.91, 2.79, 7.82], [-11.35, -2.43, 8.01], [-7.89, 0.23, 7.72], [-9.63, -3.91, 7.24], [-9.97, -0.14, 8.96], [-7.06, -5.06, 9.16], [-10.35, -7.17, 9.43], [-8.46, -3.24, 9.06], [-12.1, -1.05, 9.79], [-12.03, -4.18, 10.55], [-8.02, 0.38, 11.14], [-9.63, -3.77, 11.0], [-10.58, 1.81, 11.32], [-10.29, -1.59, 11.92], [-7.11, -1.59, 12.33], [-10.77, -6.38, 12.94], [-6.18, -3.73, 12.99], [-11.33, 0.35, 13.12], [-8.47, -4.21, 13.71], [-8.54, -0.98, 14.65], [-11.75, -3.1, 14.78], [-9.85, 0.89, 14.78], [-10.44, -4.97, 14.91], [-13.42, -0.22, 15.84], [-6.38, -3.64, 16.44], [-11.13, 0.26, 16.56], [-8.87, -2.39, 16.62], [-9.01, -5.58, 17.23], [-8.64, 2.39, 17.68], [-12.3, -2.39, 18.3], [-7.71, 0.26, 18.35], [-9.81, -3.64, 18.48], [-9.99, -0.22, 19.07], [-7.01, -4.97, 20.01], [-10.23, -7.09, 20.14], [-8.33, -3.1, 20.14], [-11.97, -0.98, 20.26], [-11.89, -4.21, 21.2], [-7.91, 0.35, 21.79], [-9.61, -3.73, 21.92], [-10.4, 1.6, 21.98], [-10.54, -1.59, 22.59], [-7.11, -1.59, 23.04], [-10.77, -6.38, 23.65], [-6.18, -3.73, 23.71], [-11.33, 0.35, 23.84], [-8.47, -4.21, 24.43], [-8.54, -0.98, 25.37], [-11.75, -3.1, 25.49], [-9.85, 0.89, 25.49], [-10.44, -4.97, 25.62], [-13.42, -0.22, 26.56], [-6.38, -3.64, 27.15], [-11.13, 0.26, 27.28], [-8.87, -2.39, 27.33], [-8.93, -5.54, 27.95], [-8.76, 2.48, 28.64], [-12.14, -2.6, 29.12], [-7.6, 0.34, 29.13], [-9.69, -3.63, 29.27], [-9.9, -0.22, 29.72], [-7.02, -5.08, 31.0], [-10.36, -6.96, 30.66], [-8.28, -3.1, 31.03], [-11.97, -0.83, 30.87], [-11.79, -4.24, 31.83], [-7.74, -0.26, 32.61], [-9.68, -3.54, 32.73], [-9.31, 1.71, 32.97], [-12.37, -0.45, 33.19], [-8.84, 1.29, 50.31], [-7.57, 3.95, 50.36], [-6.04, -0.04, 47.37], [-8.84, 1.29, 47.36], [-8.84, 1.29, 44.35], [-6.05, -0.04, 44.35], [-6.05, -0.04, 41.33], [-8.84, 1.29, 41.33], [-8.88, 1.3, 38.32], [-6.08, -0.03, 38.31], [-6.13, -0.09, 35.23], [-9.0, 1.4, 35.41], [-7.31, -2.7, 50.31], [-6.05, -0.04, 50.36], [-7.57, 3.95, 47.37], [-7.31, -2.7, 47.36], [-7.32, -2.7, 44.35], [-7.58, 3.95, 44.35], [-7.58, 3.95, 41.33], [-7.32, -2.7, 41.33], [-7.31, -2.71, 38.34], [-7.53, 3.94, 38.3], [-7.58, 3.99, 35.28], [-7.21, -2.75, 35.45], [-12.9, -0.04, 50.31], [-8.58, -5.36, 50.36], [-10.1, -1.37, 47.37], [-12.9, -0.04, 47.36], [-12.9, -0.04, 44.35], [-10.11, -1.37, 44.35], [-10.11, -1.37, 41.33], [-12.9, -0.04, 41.33], [-12.85, -0.06, 38.36], [-10.08, -1.38, 38.31], [-9.94, -1.49, 35.17], [-12.77, -0.11, 35.48], [-11.37, -4.03, 50.31], [-10.1, -1.37, 50.36], [-8.58, -5.36, 47.37], [-11.37, -4.03, 47.36], [-11.38, -4.03, 44.35], [-8.58, -5.36, 44.35], [-8.58, -5.36, 41.33], [-11.38, -4.03, 41.33], [-11.38, -4.02, 38.32], [-8.61, -5.35, 38.32], [-8.67, -5.24, 35.22], [-11.51, -3.99, 35.41], [-3.25, -1.37, 50.31], [-1.99, 1.29, 50.36], [-3.51, 5.28, 47.37], [-3.26, -1.37, 47.36], [-3.26, -1.37, 44.35], [-3.52, 5.28, 44.35], [-3.52, 5.28, 41.33], [-3.26, -1.37, 41.33], [-3.28, -1.35, 38.32], [-3.56, 5.28, 38.29], [-3.57, 5.24, 35.28], [-3.3, -1.28, 35.36], [-4.78, 2.62, 50.31], [-3.51, 5.28, 50.36], [-1.99, 1.29, 47.37], [-4.78, 2.62, 47.36], [-4.78, 2.62, 44.35], [-1.99, 1.29, 44.35], [-1.99, 1.29, 41.33], [-4.78, 2.62, 41.33], [-4.77, 2.59, 38.33], [-1.96, 1.27, 38.33], [-1.88, 1.29, 35.32], [-4.74, 2.5, 35.36]], "relaxed_positions_A": [[-11.7, -5.18, 7.82], [-4.5, -2.43, 8.01], [-1.04, 0.23, 7.72], [-5.83, 4.06, 7.24], [-3.12, -0.14, 8.96], [-3.26, 2.91, 9.16], [-6.56, 0.8, 9.43], [-4.66, 4.74, 9.06], [-5.25, -1.05, 9.79], [-8.23, 3.8, 10.55], [-1.17, 0.38, 11.14], [-5.83, 4.21, 11.0], [-3.73, 1.81, 11.32], [-3.44, -1.59, 11.92], [-3.32, 6.38, 12.33], [-6.98, 1.6, 12.94], [-2.38, 4.24, 12.99], [-4.48, 0.35, 13.12], [-4.67, 3.76, 13.71], [-1.69, -0.98, 14.65], [-4.9, -3.1, 14.78], [-3.0, 0.89, 14.78], [-6.64, 3.01, 14.91], [-6.57, -0.22, 15.84], [-2.58, 4.34, 16.44], [-4.28, 0.26, 16.56], [-5.08, 5.59, 16.62], [-5.22, 2.39, 17.23], [-1.79, 2.39, 17.68], [-5.45, -2.39, 18.3], [-0.86, 0.26, 18.35], [-6.01, 4.34, 18.48], [-3.14, -0.22, 19.07], [-3.22, 3.01, 20.01], [-6.43, 0.89, 20.14], [-4.53, 4.87, 20.14], [-5.12, -0.98, 20.26], [-8.09, 3.76, 21.2], [-1.06, 0.35, 21.79], [-5.81, 4.24, 21.92], [-3.55, 1.6, 21.98], [-3.69, -1.59, 22.59], [-3.32, 6.38, 23.04], [-6.98, 1.6, 23.65], [-2.38, 4.24, 23.71], [-4.48, 0.35, 23.84], [-4.67, 3.76, 24.43], [-1.69, -0.98, 25.37], [-4.9, -3.1, 25.49], [-3.0, 0.89, 25.49], [-6.64, 3.01, 25.62], [-6.57, -0.22, 26.56], [-2.58, 4.34, 27.15], [-4.28, 0.26, 27.28], [-5.08, 5.59, 27.33], [-5.29, 2.35, 27.92], [-2.16, 2.37, 28.54], [-5.53, -2.29, 28.97], [-0.89, 0.29, 28.89], [-6.0, 4.31, 29.16], [-3.12, -0.38, 29.65], [-3.25, 3.0, 30.89], [-6.46, 0.75, 31.08], [-4.46, 4.93, 30.72], [-5.0, -1.03, 31.02], [-7.92, 3.91, 31.49], [-1.12, 0.67, 32.37], [-5.78, 4.58, 32.51], [-4.21, 2.18, 33.0], [-3.17, -0.78, 32.84], [-7.91, 2.79, 7.82], [-11.35, -2.43, 8.01], [-7.89, 0.23, 7.72], [-9.63, -3.91, 7.24], [-9.97, -0.14, 8.96], [-7.06, -5.06, 9.16], [-10.35, -7.17, 9.43], [-8.46, -3.24, 9.06], [-12.1, -1.05, 9.79], [-12.03, -4.18, 10.55], [-8.02, 0.38, 11.14], [-9.63, -3.77, 11.0], [-10.58, 1.81, 11.32], [-10.29, -1.59, 11.92], [-7.11, -1.59, 12.33], [-10.77, -6.38, 12.94], [-6.18, -3.73, 12.99], [-11.33, 0.35, 13.12], [-8.47, -4.21, 13.71], [-8.54, -0.98, 14.65], [-11.75, -3.1, 14.78], [-9.85, 0.89, 14.78], [-10.44, -4.97, 14.91], [-13.42, -0.22, 15.84], [-6.38, -3.64, 16.44], [-11.13, 0.26, 16.56], [-8.87, -2.39, 16.62], [-9.01, -5.58, 17.23], [-8.64, 2.39, 17.68], [-12.3, -2.39, 18.3], [-7.71, 0.26, 18.35], [-9.81, -3.64, 18.48], [-9.99, -0.22, 19.07], [-7.01, -4.97, 20.01], [-10.23, -7.09, 20.14], [-8.33, -3.1, 20.14], [-11.97, -0.98, 20.26], [-11.89, -4.21, 21.2], [-7.91, 0.35, 21.79], [-9.61, -3.73, 21.92], [-10.4, 1.6, 21.98], [-10.54, -1.59, 22.59], [-7.11, -1.59, 23.04], [-10.77, -6.38, 23.65], [-6.18, -3.73, 23.71], [-11.33, 0.35, 23.84], [-8.47, -4.21, 24.43], [-8.54, -0.98, 25.37], [-11.75, -3.1, 25.49], [-9.85, 0.89, 25.49], [-10.44, -4.97, 25.62], [-13.42, -0.22, 26.56], [-6.38, -3.64, 27.15], [-11.13, 0.26, 27.28], [-8.87, -2.39, 27.33], [-8.9, -5.53, 27.95], [-8.77, 2.49, 28.67], [-12.14, -2.65, 29.15], [-7.6, 0.34, 29.1], [-9.69, -3.63, 29.26], [-9.91, -0.21, 29.7], [-7.02, -5.08, 30.99], [-10.33, -6.96, 30.65], [-8.28, -3.1, 31.03], [-11.97, -0.84, 30.87], [-11.8, -4.27, 31.87], [-7.74, -0.2, 32.57], [-9.68, -3.53, 32.71], [-9.33, 1.75, 32.99], [-12.38, -0.47, 33.19], [-8.84, 1.29, 50.31], [-7.58, 3.95, 50.35], [-6.05, -0.04, 47.37], [-8.84, 1.29, 47.35], [-8.85, 1.29, 44.35], [-6.05, -0.04, 44.35], [-6.05, -0.04, 41.33], [-8.85, 1.29, 41.33], [-8.88, 1.3, 38.34], [-6.08, -0.03, 38.3], [-6.14, -0.09, 35.25], [-9.0, 1.38, 35.41], [-7.32, -2.7, 50.31], [-6.05, -0.04, 50.35], [-7.57, 3.95, 47.37], [-7.32, -2.7, 47.35], [-7.32, -2.7, 44.35], [-7.58, 3.94, 44.35], [-7.58, 3.94, 41.33], [-7.32, -2.7, 41.33], [-7.32, -2.71, 38.34], [-7.54, 3.94, 38.29], [-7.61, 3.99, 35.3], [-7.23, -2.73, 35.44], [-12.9, -0.04, 50.31], [-8.58, -5.36, 50.35], [-10.11, -1.37, 47.37], [-12.9, -0.04, 47.35], [-12.9, -0.04, 44.35], [-10.11, -1.37, 44.35], [-10.11, -1.37, 41.33], [-12.9, -0.04, 41.33], [-12.86, -0.06, 38.38], [-10.09, -1.38, 38.3], [-9.97, -1.48, 35.21], [-12.79, -0.1, 35.47], [-11.37, -4.03, 50.31], [-10.11, -1.37, 50.35], [-8.58, -5.36, 47.37], [-11.38, -4.03, 47.35], [-11.38, -4.03, 44.35], [-8.59, -5.36, 44.35], [-8.59, -5.36, 41.33], [-11.38, -4.03, 41.33], [-11.38, -4.02, 38.33], [-8.62, -5.35, 38.31], [-8.67, -5.24, 35.25], [-11.5, -4.0, 35.4], [-3.26, -1.37, 50.31], [-1.99, 1.29, 50.35], [-3.52, 5.27, 47.37], [-3.26, -1.37, 47.35], [-3.26, -1.37, 44.35], [-3.52, 5.27, 44.35], [-3.52, 5.27, 41.33], [-3.26, -1.37, 41.33], [-3.28, -1.35, 38.33], [-3.56, 5.28, 38.28], [-3.56, 5.24, 35.29], [-3.3, -1.28, 35.35], [-4.78, 2.61, 50.31], [-3.52, 5.27, 50.35], [-1.99, 1.29, 47.37], [-4.78, 2.62, 47.35], [-4.79, 2.62, 44.35], [-2.0, 1.29, 44.35], [-2.0, 1.29, 41.33], [-4.79, 2.62, 41.33], [-4.78, 2.59, 38.34], [-1.97, 1.27, 38.32], [-1.87, 1.29, 35.34], [-4.75, 2.5, 35.34]], "largest_force_eV_per_A": 0.057}, "notes_on_the_results": {"warnings": ["The joined cell has rearranged, moving an atom of Ag in Ag₃AsS₃ by 2.2 Å, and another search could end elsewhere."]}, "run_times": ["structure search with the learned potential PET-MAD and D3 (212 atoms): 436 s on 16 vCPUs (AMD EPYC).", "r²SCAN+rVV10 potentials and edges of a bulk crystal in our DFT code, 2 runs (2 to 14 atoms): 4 to 33 s each on 16 vCPUs (AMD EPYC).", "HSE06 band edges of a bulk crystal in our DFT code, 2 runs (2 to 14 atoms): 4 to 117 s each on 16 vCPUs (AMD EPYC).", "r²SCAN+rVV10 relaxation of a slab in our DFT code, 3 runs (72 to 212 atoms): 40 to 614 s each on 16 vCPUs (AMD EPYC).", "r²SCAN+rVV10 single point of a slab in our DFT code, 3 runs (72 to 212 atoms): 35 to 487 s each on 16 vCPUs (AMD EPYC)."]}